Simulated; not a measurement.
{"formula": "Cs3TiF8", "space_group": "Cmcm", "property": "Bader charges", "method": {"name": "r²SCAN, with Bader's analysis of the density", "program": "our DFT code", "known_error": "In our tests on over 100 crystals, our DFT code's and VASP's mean charges of an element differed by 0.01 e in the median, and by about 0.3 e at most, in perchlorates, where our DFT code's match a calculation with all the electrons."}, "notes": ["Sites are numbered by element in the order of the structure's list, and are given only where an element's atoms differ by 0.05 e or more.", "A Bader charge is not an oxidation state: in a salt it's usually smaller, and in an alloy it also counts how the atoms share the space.", "Our own script averages the atoms' charges, and gives any maximum of the density on a bond between two like atoms of a non-metal or metalloid to those atoms.", "The remaining notes are on the crystal's structure and ground state.", "Where the moments lie on non-metals, the gap in r²SCAN can be far narrower than a hybrid functional's.", "r²SCAN can choose the wrong magnetic order, or give one to a crystal that really has none."], "caution": "The crystal's structure or ground state is in some doubt; see the notes after the results.", "values": {"mean_charges_e": {"Cs": 0.95, "Ti": 2.54, "F": -0.67}, "charges_of_unlike_sites_e": {"F1": -0.47, "F2": -0.75, "F3": -0.74, "F4": -0.74}, "mean_basin_volumes_Å3": {"Cs": 36.6, "Ti": 6.5, "F": 16.8}}, "structure": {"cell": {"a": 8.564, "b": 16.962, "c": 7.093}, "sites": [["Cs", "4c", 0, 0.1946, 0.25], ["Cs", "8g", 0.2462, 0.9251, 0.25], ["Ti", "4c", 0, 0.6681, 0.25], ["F", "8f", 0, 0.0545, 0.0394], ["F", "8f", 0, 0.3378, 0.0153], ["F", "8g", 0.1513, 0.748, 0.25], ["F", "8g", 0.1587, 0.5919, 0.25]], "relaxed_in": "r²SCAN", "starting_structure": "a guess, made by putting other elements into another crystal's structure, and relaxing or resizing it with learned potentials"}, "ground_state": {"method": "r²SCAN", "program": "our DFT code", "energy_above_hull_meV_per_atom": 31, "magnetic_order": "ferromagnetic", "kind_of_order_is_decided_in_this_method": false}, "notes_on_the_results": {"notes": ["The basins leave out 3% of the cell, where the density is under 0.001 electrons per bohr³.", "The remaining notes are on the crystal's structure and ground state.", "The magnetic order is undecided, since the lowest states are too close to rank with confidence.", "The gap depends on the order: in r²SCAN and on the same k-points, another state, with opposed spins and no net moment, has a gap that is 0.16 eV wider."]}, "run_times": {"this_property": ["Our DFT code, r²SCAN single point with Bader charges (24 atoms, 128 k-points, spin-polarised): 73 s on 16 vCPUs (Intel Xeon)."]}}